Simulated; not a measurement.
{"formula": "AgRhSnS4", "space_group": "Imma", "property": "Bader charges", "method": {"name": "r²SCAN, with Bader's analysis of the density", "program": "our DFT code", "known_error": "In our tests on over 100 crystals, our DFT code's and VASP's mean charges of an element differed by 0.01 e in the median, and by about 0.3 e at most, in perchlorates, where our DFT code's match a calculation with all the electrons."}, "notes": ["Sites are numbered by element in the order of the structure's list, and are given only where an element's atoms differ by 0.05 e or more.", "A Bader charge is not an oxidation state: in a salt it's usually smaller, and in an alloy it also counts how the atoms share the space.", "Our own script averages the atoms' charges, and gives any maximum of the density on a bond between two like atoms of a non-metal or metalloid to those atoms.", "The values leave out spin–orbit coupling.", "The remaining notes are on the crystal's structure and ground state.", "r²SCAN puts Cu's and Ag's filled d levels too high, so such a compound's gap is typically 0.6 to 1.1 eV too narrow, and can close."], "structure": {"cell": {"a": 7.308, "b": 7.472, "c": 10.41}, "sites": [["Ag", "4e", 0, 0.25, 0.6405], ["Rh", "4c", 0.25, 0.25, 0.25], ["Sn", "4a", 0, 0, 0], ["S", "8h", 0, 0.041, 0.2434], ["S", "8i", 0.242, 0.25, 0.0204]], "relaxed_in": "r²SCAN", "starting_structure": "a guess, made by putting other elements into another crystal's structure, and relaxing or resizing it with learned potentials"}, "values": {"mean_charges_e": {"Ag": 0.46, "Rh": 0.65, "Sn": 1.64, "S": -0.69}, "charges_of_unlike_sites_e": {"S1": -0.61, "S2": -0.76}, "mean_basin_volumes_Å3": {"Ag": 22.1, "Rh": 14.3, "Sn": 15.1, "S": 22.6}}, "ground_state": {"method": "r²SCAN", "program": "our DFT code", "energy_above_hull_meV_per_atom": 0, "magnetic_order": "none"}, "run_times": {"this_property": ["Our DFT code, r²SCAN single point with Bader charges (14 atoms, 5×5×5 k-mesh): 25 s on 4 vCPUs (AMD EPYC)."]}}